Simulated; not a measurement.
{"subject": "Diffusion of N along the Σ7 (321)[-111] symmetric tilt boundary of Ir (fcc)", "series": ["Solutes and the host's own atoms diffusing along the Σ7 (321)[-111] symmetric tilt boundary of Ir (fcc), in which the moving element changes", "Diffusion of N along grain boundaries of Ir (fcc), in which the boundary changes", "Diffusion of N along the Σ7 (321)[-111] symmetric tilt boundary of metals, in which the host changes"], "method": "Plane-wave PAW r²SCAN, at a cutoff of 570 eV, with no spin–orbit coupling, zero-point energy, tunnelling or entropy. The periodic cell has 144 sites and one defect, 8.6 Å from its images. Its size is fixed, as are the atoms at its second boundary, 12.6 Å away. The perfect crystal's cell has 108 sites, and meshes that are about as dense. A learned potential proposed the defect's forms and the hops between them, some of several atoms at once, within about 4.5 Å of the boundary. An optimiser of ours then relaxed on r²SCAN's forces the forms that might be lowest, and the forms and saddles of the lowest routes, aiming at 0.03 eV/Å, on 5 k-points and with a Gaussian smearing of 0.25 eV. Those runs had no spin. Hops in which atoms pass from site to site in a ring round the cell were left out. Each relaxed hop was traced from end to end, in steps that move no atom by more than about 1 Å, so a short one may have no points but its ends and its top. No frequencies were calculated. Each energy is a single point on 29 k-points, with a search for lower electronic states, extrapolated from a smearing of 0.15 eV. There the program solves a few k-points and interpolates to the rest, and the search's trials take a coarser mesh. The other methods are such single points on r²SCAN's deciding structures, on 29 k-points, scaled to their own volume of Ir: PBEsol (480 eV, lengths × 0.9959) and RPBE (480 eV, lengths × 1.011). Lengths, charges and moments are r²SCAN's. A route is a chain of hops that carries N on without end, at least partly along the named direction, and its migration barrier is its highest point over that defect's lowest form. Each activation energy counts from the lowest state in its own cell, so where the boundary binds the mover it can have a higher one than the crystal and still carry more. An activation energy adds the cost of forming that defect from the lowest state of N in the same cell, with the host's atoms taken from or given to the perfect crystal. N was made to travel only as an interstitial.", "known_errors": "In random cases without a gap, a second search, twice as hard and on another potential, changed the easiest direction's value by 0.03 eV on average (2% of the mean value), and by over 0.1 eV in 4 of 32, and the other direction's by 0.02 eV on average (1% of the mean value), and by over 0.1 eV in 3 of 32. In tests, mostly of metals' grain boundaries, a new search in a cell of about twice the area changed the easiest direction's value by 0.15 eV on average (8% of the mean value), and by over 0.1 eV in 7 of 12, and the other direction's by 0.13 eV on average (6% of the mean value), and by over 0.1 eV in 3 of 11. One ordered boundary or interface at 0 K isn't a real one, which is more disordered and has many routes.", "lab_check": "This sort missed its lab check, of activation energies in metals. Differences between guests in one metal were off by 0.41 eV, or 148% of their measured size. Differences between metals' self-diffusion were off by 0.50 eV, or 54% of their measured size. Most guests' measurements are of the triple product, which includes segregation, and were compared with the route's top over the guest in the perfect crystal. The median of three of our higher-energy boundaries stood for a polycrystal. Each was taken in its easiest direction, though a real polycrystal needs the harder ones too.", "clean_boundary": {"method": "r²SCAN", "crystal": "fcc", "sigma": 7, "disorientation_deg": 38.21, "energy_J_m2": 1.521, "excess_volume_A": 0.28, "work_of_separation_J_m2": 4.77, "roomiest_hole_radius_A": 2.17, "roomiest_hole_radius_in_the_bulk_A": 1.92, "repeat_in_coincidence_cells": 1, "found_by": "A search of 1,725 trials on interatomic potentials, ranked by the learned PET-MAD, varied the grains' slide, the boundary's number of atoms and its repeat, at the crystal's composition. r²SCAN relaxed the lowest candidates, and this is the lowest of those that ended soundly, or the simplest that ties with it."}, "in_the_perfect_crystal": [{"defect": "N on a site", "searched": {"PET-MAD": {"starts": 5, "forms": 1}, "r²SCAN": {"forms": 1}}, "forms": [{"form": "A", "N": {"neighbours_A": {"Ir": [1.96, 1.96, 1.96]}, "next_atom_beyond_those_A": 2.94, "Voronoi_volume_A3": 13.2, "from_the_nearest_Ir_site_A": 1.08, "Bader_charge_e": -0.76}, "over_the_lowest_form_eV": {"r²SCAN": 0.0}}], "lowest_form_over_the_lowest_state_of_N_here_eV": {"r²SCAN": 0.93, "PBEsol": 0.96, "RPBE": 0.81}}, {"defect": "N as an interstitial", "searched": {"PET-MAD": {"starts": 23, "forms": 2, "paths": 8}, "r²SCAN": {"forms": 2, "paths": 1}}, "forms": [{"form": "A", "N": {"neighbours_A": {"Ir": [1.9, 1.9, 1.9, 1.9]}, "next_atom_beyond_those_A": 3.2, "Voronoi_volume_A3": 10.3, "Bader_charge_e": -0.93}, "over_the_lowest_form_eV": {"r²SCAN": 0.0}}, {"form": "B", "N": {"neighbours_A": {"Ir": [2.04, 2.04, 2.04, 2.04, 2.04, 2.04]}, "next_atom_beyond_those_A": 3.37, "Voronoi_volume_A3": 8.5, "Bader_charge_e": -1.0}, "over_the_lowest_form_eV": {"r²SCAN": 1.35}}], "lowest_form_over_the_lowest_state_of_N_here_eV": {"r²SCAN": 0.0, "PBEsol": 0.0, "RPBE": 0.0}, "main_hops": [{"hop": 1, "between_forms": ["A", "B"], "atoms_that_move_A": [["N", 1.67]], "N_at_the_top": {"neighbours_A": {"Ir": [1.84, 1.84, 1.89]}, "next_atom_beyond_those_A": 2.37, "Voronoi_volume_A3": 9.4, "Bader_charge_e": -0.89}, "top_over_its_two_ends_eV": {"r²SCAN": [2.26, 0.91]}, "top_over_the_lowest_form_eV": {"r²SCAN": 2.26}}], "lowest_route_in_any_direction": {"hops_in_a_repeat": 2, "repeat_A": 2.72, "highest_hop": 1, "migration_barrier_eV": {"r²SCAN": 2.26, "PBEsol": 2.1, "RPBE": 2.01}}}], "at_the_boundary": [{"defect": "N on a site", "searched": {"PET-MAD": {"starts": 24, "forms": 11}, "r²SCAN": {"forms": 2}}, "forms": [{"form": "A", "N": {"height_A": 0.2, "neighbours_A": {"Ir": [1.95, 1.96, 1.98, 2.0]}, "next_atom_beyond_those_A": 3.02, "Voronoi_volume_A3": 12.5, "from_the_nearest_Ir_site_A": 1.51, "Bader_charge_e": -0.88}, "over_the_lowest_form_eV": {"r²SCAN": 0.0}}], "lowest_form_over_the_lowest_state_of_N_here_eV": {"r²SCAN": 0.55, "PBEsol": 0.66, "RPBE": 0.43}}, {"defect": "N as an interstitial", "searched": {"PET-MAD": {"starts": 83, "forms": 35, "paths": 529}, "r²SCAN": {"forms": 6, "paths": 8, "further_tops_looked_at": 18}}, "forms": [{"form": "A", "N": {"height_A": 0.47, "neighbours_A": {"Ir": [1.99, 2.01, 2.01, 2.04, 2.17]}, "next_atom_beyond_those_A": 3.02, "Voronoi_volume_A3": 10.6, "Bader_charge_e": -0.96}, "over_the_lowest_form_eV": {"r²SCAN": 0.0}}, {"form": "B", "N": {"height_A": 0.93, "neighbours_A": {"Ir": [1.97, 1.98, 1.99, 2.01, 2.11]}, "next_atom_beyond_those_A": 3.01, "Voronoi_volume_A3": 10.2, "Bader_charge_e": -0.93}, "over_the_lowest_form_eV": {"r²SCAN": 0.21}}, {"form": "C", "N": {"height_A": 0.4, "neighbours_A": {"Ir": [1.98, 2.01, 2.06, 2.11, 2.17]}, "next_atom_beyond_those_A": 2.91, "Voronoi_volume_A3": 10.3, "Bader_charge_e": -0.92}, "over_the_lowest_form_eV": {"r²SCAN": 0.51}}, {"form": "D", "N": {"height_A": 0.57, "neighbours_A": {"Ir": [1.91, 1.94, 1.99, 2.04]}, "next_atom_beyond_those_A": 2.67, "Voronoi_volume_A3": 10.6, "Bader_charge_e": -0.88}, "over_the_lowest_form_eV": {"r²SCAN": 0.58}}, {"form": "E", "N": {"height_A": 0.21, "neighbours_A": {"Ir": [1.95, 1.98, 1.99, 2.05, 2.12]}, "next_atom_beyond_those_A": 3.13, "Voronoi_volume_A3": 10.4, "Bader_charge_e": -0.96}, "over_the_lowest_form_eV": {"r²SCAN": 0.61}}, {"form": "F", "N": {"height_A": 0.19, "neighbours_A": {"Ir": [1.95, 2.01, 2.03, 2.19]}, "next_atom_beyond_those_A": 2.61, "Voronoi_volume_A3": 10.4, "Bader_charge_e": -0.86}, "over_the_lowest_form_eV": {"r²SCAN": 0.97}}], "lowest_form_over_the_lowest_state_of_N_here_eV": {"r²SCAN": 0.0, "PBEsol": 0.0, "RPBE": 0.0}, "main_hops": [{"hop": 1, "between_forms": ["A", "C"], "atoms_that_move_A": [["N", 1.05]], "N_at_the_top": {"height_A": 0.08, "neighbours_A": {"Ir": [1.97, 1.98, 1.99, 2.15]}, "next_atom_beyond_those_A": 2.47, "Voronoi_volume_A3": 10.7, "Bader_charge_e": -0.91}, "top_over_its_two_ends_eV": {"r²SCAN": [0.72, 0.21]}, "top_over_the_lowest_form_eV": {"r²SCAN": 0.72}}, {"hop": 2, "between_forms": ["D", "B"], "atoms_that_move_A": [["N", 1.02]], "N_at_the_top": {"height_A": 0.72, "neighbours_A": {"Ir": [1.88, 1.92, 1.99]}, "next_atom_beyond_those_A": 2.37, "Voronoi_volume_A3": 10.8, "Bader_charge_e": -0.87}, "top_over_its_two_ends_eV": {"r²SCAN": [0.33, 0.7]}, "top_over_the_lowest_form_eV": {"r²SCAN": 0.91}}, {"hop": 3, "between_forms": ["E", "A"], "atoms_that_move_A": [["N", 1.75]], "N_at_the_top": {"height_A": 0.37, "neighbours_A": {"Ir": [1.89, 1.9, 1.98, 2.09]}, "next_atom_beyond_those_A": 2.49, "Voronoi_volume_A3": 10.5, "Bader_charge_e": -0.93}, "top_over_its_two_ends_eV": {"r²SCAN": [0.4, 1.01]}, "top_over_the_lowest_form_eV": {"r²SCAN": 1.01}}, {"hop": 4, "between_forms": ["F", "C"], "atoms_that_move_A": [["N", 0.79]], "N_at_the_top": {"height_A": 0.15, "neighbours_A": {"Ir": [1.97, 2.01, 2.08, 2.35, 2.42, 2.44]}, "next_atom_beyond_those_A": 2.84, "Voronoi_volume_A3": 10.5, "Bader_charge_e": -0.87}, "top_over_its_two_ends_eV": {"r²SCAN": [0.06, 0.51]}, "top_over_the_lowest_form_eV": {"r²SCAN": 1.02}}, {"hop": 5, "between_forms": ["F", "D"], "atoms_that_move_A": [["N", 0.85]], "N_at_the_top": {"height_A": 0.36, "neighbours_A": {"Ir": [1.95, 2.0, 2.12, 2.26, 2.26]}, "next_atom_beyond_those_A": 2.63, "Voronoi_volume_A3": 10.2, "Bader_charge_e": -0.89}, "top_over_its_two_ends_eV": {"r²SCAN": [0.09, 0.47]}, "top_over_the_lowest_form_eV": {"r²SCAN": 1.05}}, {"hop": 6, "between_forms": ["E", "F"], "atoms_that_move_A": [["N", 1.87]], "N_at_the_top": {"height_A": 0.4, "neighbours_A": {"Ir": [1.94, 2.0, 2.01, 2.1]}, "next_atom_beyond_those_A": 2.5, "Voronoi_volume_A3": 10.5, "Bader_charge_e": -0.9}, "top_over_its_two_ends_eV": {"r²SCAN": [0.65, 0.29]}, "top_over_the_lowest_form_eV": {"r²SCAN": 1.26}}], "lowest_route_along_[-111]": {"hops_in_a_repeat": 10, "repeat_A": {"[-111]": 6.66, "[1-45]": 0.0}, "highest_hop": 5, "migration_barrier_eV": {"r²SCAN": 1.05, "PBEsol": 0.9, "RPBE": 0.9}}, "lowest_route_along_[1-45]": {"hops_in_a_repeat": 5, "repeat_A": {"[-111]": 2.22, "[1-45]": 4.15}, "highest_hop": 6, "migration_barrier_eV": {"r²SCAN": 1.26, "PBEsol": 1.14, "RPBE": 1.11}}}], "result": {"in the perfect crystal": {"carried_in_r²SCAN_by": "N as an interstitial", "activation_energy_eV": {"r²SCAN": 2.26, "PBEsol": 2.1, "RPBE": 2.01}}, "along [-111]": {"carried_in_r²SCAN_by": "N as an interstitial", "activation_energy_eV": {"r²SCAN": 1.05, "PBEsol": 0.9, "RPBE": 0.9}}, "along [1-45]": {"carried_in_r²SCAN_by": "N as an interstitial", "activation_energy_eV": {"r²SCAN": 1.26, "PBEsol": 1.14, "RPBE": 1.11}}, "segregation_energy_eV_negative_if_bound": {"r²SCAN": -1.08, "PBEsol": -1.26, "RPBE": -1.0}, "easiest_top_over_the_lowest_state_in_the_perfect_crystal_eV": {"r²SCAN": -0.03, "PBEsol": -0.36, "RPBE": -0.1}, "easiest_direction_less_the_perfect_crystal_eV": {"r²SCAN": -1.21, "PBEsol": -1.21, "RPBE": -1.1}, "agreement": "The methods agree on the sign. In r²SCAN, PBEsol and RPBE the activation energy is lower along the boundary. They span 0.11 eV, or 9% of the largest.", "with_the_segregation_energy_counted": {"about": "That difference plus the segregation energy is the change in the activation energy of the flux of N, while it's dilute and in equilibrium with the perfect crystal. A strongly bound one soon fills its sites, and then gains less.", "easiest_direction_less_the_perfect_crystal_eV": {"r²SCAN": -2.29, "PBEsol": -2.47, "RPBE": -2.1}, "agreement": "The methods agree on the sign. In r²SCAN, PBEsol and RPBE that flux has a lower activation energy along the boundary. They span 0.37 eV, or 15% of the largest."}, "log10_rates": {"about": "The common logarithm of (kT/h) exp(−E/kT), per second, with that activation energy as E. The prefactor is assumed, and entropies and correlation are left out, so it may be off by a few powers of ten.", "at_100_C": {"easiest direction": {"r²SCAN": -1.3, "PBEsol": 0.7, "RPBE": 0.7, "spread": 2.0}, "perfect crystal": {"r²SCAN": -17.6, "PBEsol": -15.5, "RPBE": -14.3, "spread": 3.3}}, "at_400_C": {"easiest direction": {"r²SCAN": 5.3, "PBEsol": 6.4, "RPBE": 6.4, "spread": 1.1}, "perfect crystal": {"r²SCAN": -3.8, "PBEsol": -2.6, "RPBE": -1.9, "spread": 1.9}}}}, "structures": {"of": "N as an interstitial, at the boundary, relaxed in r²SCAN", "cell_A": [[8.8796, -4.1531, 0.0], [2.2199, 8.3061, 0.0], [0.0, 0.0, 25.2326]], "boundary_at_z_A": 12.62, "symbols": "Ir Ir Ir Ir Ir Ir Ir Ir Ir Ir Ir Ir Ir Ir Ir Ir Ir Ir Ir Ir Ir Ir Ir Ir Ir Ir Ir Ir Ir Ir Ir Ir Ir Ir Ir Ir Ir Ir Ir Ir Ir Ir Ir Ir Ir Ir Ir Ir Ir Ir Ir Ir Ir Ir Ir Ir Ir Ir Ir Ir Ir Ir Ir Ir Ir Ir Ir Ir Ir Ir Ir Ir Ir Ir Ir Ir Ir Ir Ir Ir Ir Ir Ir Ir Ir Ir Ir Ir Ir Ir Ir Ir Ir Ir Ir Ir Ir Ir Ir Ir Ir Ir Ir Ir Ir Ir Ir Ir Ir Ir Ir Ir Ir Ir Ir Ir Ir Ir Ir Ir Ir Ir Ir Ir Ir Ir Ir Ir Ir Ir Ir Ir Ir Ir Ir Ir Ir Ir Ir Ir Ir Ir Ir Ir N", "lowest_form_A": [[1.6, 5.79, 0.54], [1.78, 3.28, 0.89], [-0.57, 4.53, 1.4], [-0.59, 1.93, 1.96], [0.52, 6.08, 23.27], [2.76, 4.53, 23.83], [-1.55, 3.28, 24.35], [0.5, 1.64, 24.7], [8.26, 5.79, 0.54], [8.44, 3.28, 0.89], [6.08, 4.53, 1.4], [6.07, 1.93, 1.96], [7.18, 6.08, 23.27], [9.41, 4.53, 23.83], [5.11, 3.28, 24.35], [7.15, 1.64, 24.7], [6.04, 9.94, 0.54], [6.22, 7.43, 0.89], [3.86, 8.68, 1.4], [3.85, 6.08, 1.96], [4.96, 10.23, 23.27], [7.19, 8.68, 23.83], [2.89, 7.43, 24.35], [4.93, 5.79, 24.7], [1.67, 7.56, 2.46], [1.66, 4.88, 2.97], [1.66, 2.22, 3.46], [-0.55, 3.71, 3.99], [3.88, 5.18, 4.5], [1.67, 6.66, 5.02], [1.67, 3.99, 5.54], [-0.56, 5.48, 6.02], [-0.54, 2.82, 6.56], [3.89, 4.31, 7.06], [1.66, 5.78, 7.56], [1.68, 3.11, 8.09], [-0.56, 4.59, 8.58], [-0.55, 1.9, 9.06], [1.7, 7.57, 9.6], [1.69, 4.89, 10.12], [1.68, 2.21, 10.65], [-0.5, 3.55, 11.09], [3.78, 5.03, 11.72], [1.77, 6.68, 12.06], [0.65, 2.54, 13.18], [0.53, 5.13, 13.65], [2.81, 3.79, 14.04], [2.81, 6.39, 14.58], [0.56, 0.75, 15.1], [0.55, 3.41, 15.63], [0.56, 6.1, 16.14], [2.78, 4.6, 16.64], [-1.66, 3.12, 17.14], [0.55, 1.64, 17.68], [0.55, 4.32, 18.19], [2.79, 2.83, 18.66], [2.77, 5.49, 19.21], [-1.66, 3.99, 19.7], [0.56, 2.52, 20.2], [0.56, 5.2, 20.74], [2.78, 3.71, 21.24], [2.77, 6.37, 21.77], [0.55, 0.73, 22.26], [0.56, 3.41, 22.77], [8.33, 7.57, 2.47], [8.32, 4.89, 2.97], [8.32, 2.21, 3.46], [6.11, 3.71, 3.99], [10.55, 5.19, 4.5], [8.33, 6.67, 5.03], [8.33, 3.99, 5.52], [6.1, 5.48, 6.02], [6.12, 2.82, 6.57], [10.54, 4.29, 7.02], [8.32, 5.78, 7.55], [8.34, 3.11, 8.09], [6.11, 4.59, 8.61], [6.13, 1.94, 9.14], [8.32, 7.55, 9.62], [8.32, 4.89, 10.12], [8.4, 2.31, 10.64], [6.11, 3.78, 11.2], [10.47, 5.07, 11.69], [8.37, 6.64, 12.08], [7.25, 2.57, 13.2], [7.11, 5.07, 13.57], [9.49, 3.8, 14.0], [9.47, 6.4, 14.57], [7.2, 0.75, 15.16], [7.22, 3.43, 15.63], [7.22, 6.1, 16.11], [9.44, 4.6, 16.63], [5.0, 3.12, 17.14], [7.21, 1.65, 17.69], [7.21, 4.32, 18.18], [9.45, 2.83, 18.67], [9.43, 5.48, 19.21], [5.0, 4.0, 19.7], [7.22, 2.52, 20.21], [7.21, 5.2, 20.74], [9.44, 3.71, 21.25], [9.43, 6.37, 21.77], [7.21, 0.74, 22.26], [7.22, 3.42, 22.77], [6.11, 11.72, 2.46], [6.1, 9.04, 2.97], [6.1, 6.37, 3.47], [3.89, 7.86, 3.99], [8.32, 9.34, 4.5], [6.11, 10.82, 5.03], [6.11, 8.14, 5.54], [3.88, 9.63, 6.02], [3.9, 6.97, 6.56], [8.32, 8.47, 7.06], [6.11, 9.94, 7.57], [6.11, 7.27, 8.1], [3.88, 8.74, 8.59], [3.9, 6.08, 9.13], [6.12, 11.72, 9.63], [6.11, 9.04, 10.13], [6.13, 6.38, 10.66], [3.94, 7.92, 11.2], [8.12, 9.18, 11.76], [6.15, 10.82, 12.07], [5.06, 6.67, 13.16], [4.9, 9.19, 13.53], [7.24, 7.93, 14.04], [7.22, 10.54, 14.59], [4.99, 4.91, 15.11], [5.01, 7.58, 15.61], [5.0, 10.25, 16.1], [7.21, 8.76, 16.64], [2.78, 7.28, 17.14], [4.99, 5.8, 17.68], [4.99, 8.47, 18.18], [7.22, 6.98, 18.67], [7.21, 9.64, 19.21], [2.78, 8.15, 19.7], [5.0, 6.67, 20.2], [4.99, 9.35, 20.74], [7.22, 7.87, 21.24], [7.21, 10.53, 21.77], [4.99, 4.89, 22.26], [5.0, 7.57, 22.77], [-0.85, 5.2, 12.15]], "top_of_the_easiest_route_A": [[1.6, 5.79, 0.54], [1.78, 3.28, 0.89], [-0.57, 4.53, 1.4], [-0.59, 1.93, 1.96], [0.52, 6.08, 23.27], [2.76, 4.53, 23.83], [-1.55, 3.28, 24.35], [0.5, 1.64, 24.7], [8.26, 5.79, 0.54], [8.44, 3.28, 0.89], [6.08, 4.53, 1.4], [6.07, 1.93, 1.96], [7.18, 6.08, 23.27], [9.41, 4.53, 23.83], [5.11, 3.28, 24.35], [7.15, 1.64, 24.7], [6.04, 9.94, 0.54], [6.22, 7.43, 0.89], [3.86, 8.68, 1.4], [3.85, 6.08, 1.96], [4.96, 10.23, 23.27], [7.19, 8.68, 23.83], [2.89, 7.43, 24.35], [4.93, 5.79, 24.7], [1.67, 7.56, 2.48], [1.66, 4.88, 2.97], [1.66, 2.21, 3.47], [-0.54, 3.71, 3.99], [3.89, 5.18, 4.5], [1.68, 6.66, 5.03], [1.68, 3.98, 5.54], [-0.55, 5.47, 6.03], [-0.53, 2.81, 6.57], [3.89, 4.3, 7.05], [1.67, 5.77, 7.59], [1.7, 3.1, 8.11], [-0.53, 4.59, 8.6], [-0.53, 1.91, 9.1], [1.69, 7.55, 9.63], [1.72, 4.83, 10.29], [1.74, 2.13, 10.61], [-0.58, 3.71, 11.13], [3.94, 5.08, 11.66], [1.77, 6.76, 12.1], [0.59, 2.5, 13.16], [0.42, 5.18, 13.63], [2.85, 3.84, 13.9], [2.81, 6.42, 14.58], [0.55, 0.77, 15.11], [0.52, 3.42, 15.66], [0.56, 6.11, 16.13], [2.76, 4.61, 16.6], [-1.69, 3.13, 17.14], [0.54, 1.65, 17.68], [0.54, 4.33, 18.18], [2.77, 2.84, 18.66], [2.76, 5.49, 19.2], [-1.67, 4.0, 19.69], [0.55, 2.52, 20.2], [0.55, 5.2, 20.73], [2.77, 3.72, 21.24], [2.76, 6.37, 21.77], [0.54, 0.74, 22.26], [0.56, 3.42, 22.76], [8.33, 7.56, 2.47], [8.32, 4.88, 2.98], [8.32, 2.21, 3.46], [6.12, 3.7, 3.99], [10.55, 5.18, 4.5], [8.34, 6.66, 5.03], [8.34, 3.98, 5.54], [6.11, 5.47, 6.02], [6.13, 2.81, 6.57], [10.56, 4.3, 7.06], [8.34, 5.78, 7.55], [8.35, 3.1, 8.1], [6.13, 4.58, 8.59], [6.15, 1.92, 9.13], [8.35, 7.55, 9.61], [8.35, 4.88, 10.13], [8.37, 2.23, 10.68], [6.18, 3.76, 11.18], [10.45, 5.05, 11.68], [8.39, 6.66, 12.07], [7.24, 2.54, 13.17], [7.11, 5.07, 13.54], [9.45, 3.78, 14.04], [9.45, 6.4, 14.58], [7.19, 0.77, 15.12], [7.2, 3.44, 15.62], [7.2, 6.1, 16.1], [9.42, 4.62, 16.63], [4.98, 3.13, 17.13], [7.2, 1.66, 17.68], [7.2, 4.33, 18.18], [9.43, 2.84, 18.67], [9.42, 5.49, 19.21], [4.99, 4.01, 19.69], [7.21, 2.53, 20.2], [7.2, 5.2, 20.73], [9.43, 3.72, 21.25], [9.42, 6.38, 21.77], [7.2, 0.74, 22.26], [7.22, 3.42, 22.77], [6.11, 11.72, 2.46], [6.1, 9.03, 2.97], [6.1, 6.36, 3.46], [3.9, 7.86, 3.99], [8.33, 9.34, 4.5], [6.12, 10.81, 5.03], [6.12, 8.13, 5.54], [3.89, 9.62, 6.03], [3.9, 6.96, 6.57], [8.34, 8.45, 7.06], [6.12, 9.93, 7.55], [6.12, 7.24, 8.09], [3.91, 8.72, 8.59], [3.9, 6.06, 9.12], [6.16, 11.69, 9.61], [6.14, 9.01, 10.12], [6.15, 6.37, 10.65], [3.94, 7.9, 11.19], [8.27, 9.18, 11.7], [6.24, 10.79, 12.04], [5.08, 6.71, 13.17], [4.91, 9.23, 13.52], [7.25, 7.95, 14.02], [7.2, 10.56, 14.58], [4.97, 4.92, 15.1], [4.99, 7.59, 15.61], [4.98, 10.26, 16.1], [7.19, 8.77, 16.63], [2.77, 7.28, 17.14], [4.98, 5.8, 17.67], [4.98, 8.48, 18.18], [7.21, 6.99, 18.66], [7.2, 9.65, 19.2], [2.77, 8.16, 19.7], [4.99, 6.68, 20.2], [4.99, 9.35, 20.73], [7.21, 7.87, 21.24], [7.2, 10.53, 21.76], [4.98, 4.89, 22.26], [5.0, 7.57, 22.76], [1.33, 4.13, 12.26]]}, "run_times": ["search for forms and paths on the learned potential PET-MAD, 15 runs (108 to 145 atoms): 3 to 2,071 s each on 8 vCPUs (AMD EPYC, Intel Xeon).", "search for forms and paths on the learned potential PET-MAD (145 atoms): 2,376 s on 16 vCPUs (Intel Xeon).", "r²SCAN relaxations of forms, paths and saddles in the DFT code, 24 runs (144 to 145 atoms): 218 to 8,771 s each on 16 vCPUs (AMD EPYC, AMD EPYC 9755, Intel Xeon, Intel Xeon 6975P-C, Intel Xeon Platinum 8259CL).", "r²SCAN single point, with a search for lower electronic states, in the DFT code (144 atoms): 2,410 s on 16 vCPUs (Intel Xeon).", "PBEsol stresses of the perfect crystal, for its lattice, in the DFT code (1 atoms): 5 s on 16 vCPUs (AMD EPYC).", "PBEsol single point, with a search for lower electronic states, in the DFT code, 9 runs (108 to 145 atoms): 26 to 34 s each on one H100.", "RPBE stresses of the perfect crystal, for its lattice, in the DFT code (1 atoms): 5 s on 16 vCPUs (AMD EPYC).", "RPBE single point, with a search for lower electronic states, in the DFT code, 9 runs (108 to 145 atoms): 23 to 37 s each on one H100.", "r²SCAN single point, with a search for lower electronic states, in the DFT code, 16 runs (108 to 145 atoms): 39 to 66 s each on one H100.", "r²SCAN single point, with a search for lower electronic states, in the DFT code, 2 runs (108 to 144 atoms): 49 to 57 s each on one H200.", "r²SCAN relaxations of forms, paths and saddles in the DFT code, 4 runs (108 to 109 atoms): 293 to 2,140 s each on 8 vCPUs (AMD EPYC, Intel Xeon).", "PBEsol single point, with a search for lower electronic states, in the DFT code (108 atoms): 20 s on one H200.", "RPBE single point, with a search for lower electronic states, in the DFT code (108 atoms): 27 s on one H200."]}